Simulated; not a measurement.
{"formula": "LaSb3Te6", "space_group": "P2_1/m", "property": "band gap", "method": {"name": "HSE06, without phonons or spin–orbit coupling, but for the values that name the coupling", "program": "dft", "known_error": "In our tests on 27 semiconductors to which it gave under 1 eV, HSE06 missed the measured gap by 0.2 eV on average."}, "notes": ["HSE06's band edges were sought on its k-mesh, at points where the ground state's bands lie at or near their edges, and where its own levels pointed to a narrower gap. So a place that symmetry doesn't fix is usually taken from those bands, and is only rough.", "The change that spin–orbit coupling makes to the gap is from HSE06 made self-consistent with it.", "HSE06's band edges weren't searched for again with the coupling, so its gap with that may really be narrower.", "In our tests on 16 gaps under 4 eV, HSE06 with the coupling was 0.2 eV narrower than measured on average, and it can be 1 eV narrower in an ionic crystal.", "Coordinates of k are in the reciprocal axes of the conventional cell."], "caution": "The crystal's structure or ground state is in some doubt; see the notes after the results.", "structure": {"cell": {"a": 13.04, "b": 4.298, "c": 13.028, "beta": 109.71}, "sites": [["La", "2e", 0.1941, 0.25, 0.0425], ["Sb", "2e", 0.3466, 0.25, 0.4537], ["Sb", "2e", 0.6073, 0.25, 0.1432], ["Sb", "2e", 0.9508, 0.25, 0.6917], ["Te", "2e", 0.1286, 0.25, 0.476], ["Te", "2e", 0.2346, 0.25, 0.798], ["Te", "2e", 0.5659, 0.25, 0.3867], ["Te", "2e", 0.6013, 0.25, 0.9208], ["Te", "2e", 0.756, 0.25, 0.7456], ["Te", "2e", 0.9743, 0.25, 0.1141]], "relaxed_in": "r²SCAN+rVV10", "starting_structure": "a guess, made by putting other elements into a known structure and scaling its cell"}, "values": {"band_gap_eV": 0.83, "gap_type": "indirect", "valence_top_at": "zone-boundary point k = (0, 0, 0.5)", "conduction_bottom_at": "near k = (0.5, 0, −0.23)", "least_direct_gap_eV": 0.9, "least_direct_gap_at": "near k = (0, 0, 0.44)", "band_gap_with_spin_orbit_eV": 0.63, "least_direct_gap_with_spin_orbit_eV": 0.76}, "ground_state": {"method": "r²SCAN+rVV10", "program": "dft", "energy_above_hull_meV_per_atom": 33, "band_gap_eV": 0.61, "band_gap_with_spin_orbit_eV": 0.43, "magnetic_order": "none"}, "notes_on_the_results": {"notes": ["At their nearest, the two edges' k-points lie 0.25 Å⁻¹ apart.", "The remaining notes are on the crystal's structure and ground state.", "The ground state's band edges weren't searched for again with spin–orbit coupling, so its gap with that may be too wide."]}, "run_times": {"this_property": ["HSE06 single point with band energies (20 atoms, 18 k-points, bands at 6 k-points): 39 s on 32 vCPUs (AMD EPYC).", "HSE06 single point with band energies (20 atoms, 8 k-points, bands at 4 k-points): 32 s on 16 vCPUs (AMD EPYC).", "HSE06+SOC single point with band energies (20 atoms, 8 k-points, bands at 4 k-points): 2.9 min on 32 vCPUs (AMD EPYC).", "Together these used 2.1 vCPU-hours."]}}